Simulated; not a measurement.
{"formula": "CaBi4Si3O13", "space_group": "P6_3", "property": "surface energy and band edges", "of": {"face": "(1 0 -1 1)", "terminations": ["O (out of 3 O), with Bi at 0.22 Å, 2 O at 0.86 Å and Bi at 1.15 Å beneath it as cut", "O, with Bi at 0.65 Å, 2 O (out of 3 O) at 1.04 Å and SiO at 1.34 Å beneath it as cut"]}, "method": {"name": "r²SCAN on a slab", "program": "dft"}, "notes": ["The cut isn't flat, but goes round some atoms.", "The cut breaks 7.6 Bi–O (2.26 to 2.28 Å) and 2.8 Ca–O (2.41 Å) bonds per nm², besides 2.8 Bi–O (2.75 Å) contacts, for the two new faces together.", "The slab's two sides differ, so its energy and stress are their means, and any pair of numbers is in the order of the terminations.", "The slab is bare and stoichiometric. A learned potential (PET-OMat) chose its cut.", "The values leave out spin–orbit coupling.", "The remaining notes are on the crystal's structure and ground state.", "With spin–orbit coupling a gap in r²SCAN is usually too narrow, so it needn't be nearer the real one than the gap without."], "caution": "Some of these results are doubtful; see the notes after them.", "structure": {"cell": {"a": 9.638, "c": 7.073}, "sites": [["Ca", "2b", "1/3", "2/3", -0.0031], ["Bi", "2b", "1/3", "2/3", 0.4762], ["Bi", "6c", 0.0167, 0.2409, 0.7284], ["Si", "6c", 0.0259, 0.6194, 0.7608], ["O", "2a", 0, 0, 0.1712], ["O", "6c", 0.0759, 0.7428, 0.9411], ["O", "6c", 0.0928, 0.7469, 0.5828], ["O", "6c", 0.1272, 0.5265, 0.7651], ["O", "6c", 0.1649, 0.5032, 0.2512]], "relaxed_in": "r²SCAN", "starting_structure": "a guess, made by putting other elements into another crystal's structure, and relaxing or resizing it with learned potentials", "slab": {"atoms": 126, "thickness_A": 16.2, "surface_cell": {"a": 9.64, "b": 11.95, "gamma": 66.2}}}, "values": {"mean_surface_energy_J_per_m2": null, "ionisation_energy_eV": null, "electron_affinity_eV": null}, "ground_state": {"method": "r²SCAN", "program": "dft", "energy_above_hull_meV_per_atom": 9, "magnetic_order": "none"}, "notes_on_the_results": {"notes": ["As cut, the slab has an electric field inside, from a polar cut or from charge that passes between its sides, and it wasn't relaxed. Another termination of this face needn't have one. Such a field tilts a slab's levels, and makes its energy depend on its thickness. So its figures are unreliable, and none is given as a value.", "The remaining notes are on the crystal's structure and ground state.", "The ground state's band edges weren't searched for again with spin–orbit coupling, so its gap with that may be too wide.", "Without spin–orbit coupling, a wide gap in r²SCAN of an oxide of Bi is typically within about 10% of the measured edge of absorption."], "on_the_method": {"known_error": "None applies, since it gives no value."}}, "run_times": {"this_property": ["The learned potential PET-OMat, first guess at the structure, which DFT may not use (42 atoms): 17 s on 4 vCPUs (AMD EPYC).", "The learned potential PET-OMat, screening and relaxations of candidate slabs, 6 runs: from 2.1 min (at most 128 atoms, 1 face) to 14 min (at most 200 atoms, 6 faces) on 16 vCPUs, summing to 33 min.", "r²SCAN single point, 19 runs: from 28 s (42 atoms, 48 k-points) to 27 min (210 atoms, 25 k-points, cell with vacuum) on 16 vCPUs, summing to 98 min.", "r²SCAN single point, 4 runs (42 atoms): from 50 s (3×3×3 k-mesh) to 2.1 min (30 k-points) on 4 vCPUs (Intel Xeon), summing to 5.9 min.", "r²SCAN single point (252 atoms, 18 k-points, cell with vacuum): 15 min on 32 vCPUs (Intel Xeon).", "r²SCAN relaxation in a fixed cell, 2 runs (6 k-points, cell with vacuum): 48 s (84 atoms, 9 steps) and 4.2 min (126 atoms, 10 steps) on 16 vCPUs.", "r²SCAN single point with band energies (126 atoms, 9 k-points, bands at 17 k-points, cell with vacuum): 2.8 min on 16 vCPUs (AMD EPYC).", "r²SCAN single point with band energies, 2 runs (42 atoms, bands at 1 k-point): 29 s (12 k-points) and 49 s (3×3×3 k-mesh) on 4 vCPUs (Intel Xeon).", "HSE06 single point with band energies (42 atoms, 12 k-points, bands at 1 k-point): 43 s on 16 vCPUs (AMD EPYC).", "Together these used 46 vCPU-hours.", "These runs were for 6 cuts of its faces together."]}}